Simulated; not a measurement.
{"subject": "Diffusion of S along the Σ5 (001) twist boundary of Rh (fcc)", "series": ["Solutes and the host's own atoms diffusing along the Σ5 (001) twist boundary of Rh (fcc), in which the moving element changes", "Diffusion of S along grain boundaries of Rh (fcc), in which the boundary changes", "Diffusion of S along the Σ5 (001) twist boundary of metals, in which the host changes"], "method": "Plane-wave PAW r²SCAN, at a cutoff of 450 eV, with no spin–orbit coupling, zero-point energy, tunnelling or entropy. The periodic cell has 150 sites and one defect, 8.5 Å from its images. Its size is fixed, as are the atoms at its second boundary, 13.6 Å away on one side and 15.4 Å on the other side. The perfect crystal's cell has 108 sites, and meshes that are about as dense. A learned potential proposed the defect's forms and the hops between them, some of several atoms at once, within about 4.5 Å of the boundary. An optimiser of ours then relaxed on r²SCAN's forces the forms that might be lowest, and the forms and saddles of the lowest routes, aiming at 0.03 eV/Å, on 5 k-points and with a Gaussian smearing of 0.25 eV. Those runs had no spin. It passed by those of the host's hops that the potential, corrected by the case's DFT results, put about 0.3 eV or more under their route's top. Hops in which atoms pass from site to site in a ring round the cell were left out. Each relaxed hop was traced from end to end, in steps that move no atom by more than about 1 Å, so a short one may have no points but its ends and its top. No frequencies were calculated. Each energy is a single point on 27 k-points, with a search for lower electronic states, extrapolated from a smearing of 0.15 eV. There the program solves a few k-points and interpolates to the rest, and the search's trials take a coarser mesh. The other methods are such single points on r²SCAN's deciding structures, on 27 k-points, scaled to their own volume of Rh: PBEsol (360 eV, lengths × 0.9943) and RPBE (360 eV, lengths × 1.0142). Lengths, charges and moments are r²SCAN's. A route is a chain of hops that carries S on without end, at least partly along the named direction, and its migration barrier is its highest point over that defect's lowest form. A guest and its vacancy or extra atom travel together, within about half the cell's width, so routes on which they part are left out. Each activation energy counts from the lowest state in its own cell, so where the boundary binds the mover it can have a higher one than the crystal and still carry more. An activation energy adds the cost of forming that defect from the lowest state of S in the same cell, with the host's atoms taken from or given to the perfect crystal.", "known_errors": "In random cases without a gap, a second search, twice as hard and on another potential, changed the easiest direction's value by 0.03 eV on average (2% of the mean value), and by over 0.1 eV in 4 of 32, and the other direction's by 0.02 eV on average (1% of the mean value), and by over 0.1 eV in 3 of 32. In tests, mostly of metals' grain boundaries, a new search in a cell of about twice the area changed the easiest direction's value by 0.15 eV on average (8% of the mean value), and by over 0.1 eV in 7 of 12, and the other direction's by 0.13 eV on average (6% of the mean value), and by over 0.1 eV in 3 of 11. One ordered boundary or interface at 0 K isn't a real one, which is more disordered and has many routes.", "lab_check": "This sort missed its lab check, of activation energies in metals. Differences between guests in one metal were off by 0.41 eV, or 148% of their measured size. Differences between metals' self-diffusion were off by 0.50 eV, or 54% of their measured size. Most guests' measurements are of the triple product, which includes segregation, and were compared with the route's top over the guest in the perfect crystal. The median of three of our higher-energy boundaries stood for a polycrystal. Each was taken in its easiest direction, though a real polycrystal needs the harder ones too.", "clean_boundary": {"method": "r²SCAN", "crystal": "fcc", "sigma": 5, "disorientation_deg": 36.87, "energy_J_m2": 1.203, "excess_volume_A": 0.25, "work_of_separation_J_m2": 4.09, "roomiest_hole_radius_A": 2.0, "roomiest_hole_radius_in_the_bulk_A": 1.9, "repeat_in_coincidence_cells": 1, "found_by": "A search of 1,241 trials on interatomic potentials, ranked by the learned PET-MAD, varied the grains' slide, the boundary's number of atoms and its repeat, at the crystal's composition. r²SCAN relaxed the lowest candidates, and this is the lowest of those that ended soundly, or the simplest that ties with it. Another form lies within 3% of its energy."}, "in_the_perfect_crystal": [{"defect": "S on a site", "searched": {"PET-MAD": {"starts": 5, "forms": 1}, "r²SCAN": {"forms": 1}}, "forms": [{"form": "A", "S": {"neighbours_A": {"Rh": [2.33, 2.34, 2.34, 2.34]}, "next_atom_beyond_those_A": 2.76, "Voronoi_volume_A3": 13.6, "from_the_nearest_Rh_site_A": 0.58, "Bader_charge_e": -0.33}, "over_the_lowest_form_eV": {"r²SCAN": 0.0}}], "lowest_form_over_the_lowest_state_of_S_here_eV": {"r²SCAN": 0.0, "PBEsol": 0.0, "RPBE": 0.0}}, {"defect": "S in place of Rh, with one Rh vacancy", "searched": {"PET-MAD": {"starts": 20, "forms": 13, "paths": 156}, "r²SCAN": {"forms": 2, "paths": 8, "further_tops_looked_at": 1}}, "forms": [{"form": "A", "S": {"neighbours_A": {"Rh": [2.31, 2.31, 2.32, 2.32]}, "next_atom_beyond_those_A": 2.85, "Voronoi_volume_A3": 15.9, "from_the_nearest_Rh_site_A": 0.9, "Bader_charge_e": -0.32}, "emptiest_Rh_site_before_it_was_emptied": {"neighbours_A": {"Rh": [2.69, 2.69, 2.69, 2.69, 2.69, 2.69, 2.69, 2.69, 2.69, 2.69, 2.69, 2.69]}, "next_atom_beyond_those_A": 3.8, "Voronoi_volume_A3": 13.7}, "nearest_atom_to_that_site_now_A": 1.79, "S_to_that_A": 1.79, "over_the_lowest_form_eV": {"r²SCAN": 0.0}}, {"form": "B", "S": {"neighbours_A": {"Rh": [2.29, 2.29, 2.42, 2.43]}, "next_atom_beyond_those_A": 2.76, "Voronoi_volume_A3": 14.8, "from_the_nearest_Rh_site_A": 0.54, "Bader_charge_e": -0.34}, "emptiest_Rh_site_before_it_was_emptied": {"neighbours_A": {"Rh": [2.69, 2.69, 2.69, 2.69, 2.69, 2.69, 2.69, 2.69, 2.69, 2.69, 2.69, 2.69]}, "next_atom_beyond_those_A": 3.8, "Voronoi_volume_A3": 13.7}, "nearest_atom_to_that_site_now_A": 2.57, "S_to_that_A": 2.57, "over_the_lowest_form_eV": {"r²SCAN": 0.26}}], "lowest_form_over_the_lowest_state_of_S_here_eV": {"r²SCAN": 1.12, "PBEsol": 1.4, "RPBE": 1.11}, "main_hops": [{"hop": 1, "between_forms": ["B", "A"], "atoms_that_move_A": [["S", 1.7]], "S_at_the_top": {"neighbours_A": {"Rh": [2.27, 2.32, 2.45, 2.57, 2.66, 2.81, 2.86]}, "next_atom_beyond_those_A": 2.94, "Voronoi_volume_A3": 15.0, "Bader_charge_e": -0.35}, "top_over_its_two_ends_eV": {"r²SCAN": [0.01, 0.26]}, "top_over_the_lowest_form_eV": {"r²SCAN": 0.26}}, {"hop": 2, "between_forms": ["B", "A"], "atoms_that_move_A": [["Rh", 2.61]], "Rh_at_the_top": {"neighbours_A": {"S": [2.23], "Rh": [2.47, 2.56, 2.64, 2.64, 2.85]}, "next_atom_beyond_those_A": 3.08, "Voronoi_volume_A3": 17.2, "Bader_charge_e": 0.13}, "top_over_its_two_ends_eV": {"r²SCAN": [0.79, 1.05]}, "top_over_the_lowest_form_eV": {"r²SCAN": 1.05}}], "lowest_route_in_any_direction": {"hops_in_a_repeat": 6, "repeat_A": 2.69, "highest_hop": 2, "migration_barrier_eV": {"r²SCAN": 1.05, "PBEsol": 1.11, "RPBE": 0.96}}}, {"defect": "S as an interstitial, or on a site beside an interstitial Rh atom", "searched": {"PET-MAD": {"starts": 45, "forms": 3, "paths": 24}, "r²SCAN": {"forms": 2, "paths": 1}}, "forms": [{"form": "A", "S": {"neighbours_A": {"Rh": [2.13, 2.13, 2.13, 2.13, 2.13, 2.13]}, "next_atom_beyond_those_A": 3.34, "Voronoi_volume_A3": 9.7, "from_the_nearest_Rh_site_A": 1.9, "Bader_charge_e": -0.2}, "over_the_lowest_form_eV": {"r²SCAN": 0.0}}, {"form": "B", "S": {"neighbours_A": {"Rh": [2.04, 2.04, 2.04, 2.04]}, "next_atom_beyond_those_A": 3.17, "Voronoi_volume_A3": 11.7, "from_the_nearest_Rh_site_A": 1.64, "Bader_charge_e": -0.05}, "over_the_lowest_form_eV": {"r²SCAN": 1.39}}], "lowest_form_over_the_lowest_state_of_S_here_eV": {"r²SCAN": 0.86, "PBEsol": 1.03, "RPBE": 0.73}, "main_hops": [{"hop": 1, "between_forms": ["B", "A"], "atoms_that_move_A": [["S", 1.64]], "S_at_the_top": {"neighbours_A": {"Rh": [2.01, 2.01, 2.02, 2.27]}, "next_atom_beyond_those_A": 2.67, "Voronoi_volume_A3": 10.9, "Bader_charge_e": -0.14}, "top_over_its_two_ends_eV": {"r²SCAN": [0.48, 1.87]}, "top_over_the_lowest_form_eV": {"r²SCAN": 1.87}}], "lowest_route_in_any_direction": {"hops_in_a_repeat": 2, "repeat_A": 2.69, "highest_hop": 1, "migration_barrier_eV": {"r²SCAN": 1.87, "PBEsol": 1.97, "RPBE": 1.74}}}], "at_the_boundary": [{"defect": "S on a site", "searched": {"PET-MAD": {"starts": 36, "forms": 20}, "r²SCAN": {"forms": 4}}, "forms": [{"form": "A", "S": {"height_A": 0.8, "neighbours_A": {"Rh": [2.23, 2.27, 2.28, 2.3, 2.54]}, "next_atom_beyond_those_A": 2.96, "Voronoi_volume_A3": 14.0, "from_the_nearest_Rh_site_A": 0.7, "Bader_charge_e": -0.32}, "over_the_lowest_form_eV": {"r²SCAN": 0.0}}], "lowest_form_over_the_lowest_state_of_S_here_eV": {"r²SCAN": 0.0, "PBEsol": 0.0, "RPBE": 0.0}}, {"defect": "S in place of Rh, with one Rh vacancy", "searched": {"PET-MAD": {"starts": 292, "forms": 443, "paths": 791}, "r²SCAN": {"forms": 39, "paths": 26, "further_tops_looked_at": 27}}, "forms": [{"form": "A", "S": {"height_A": 1.48, "neighbours_A": {"Rh": [2.3, 2.33, 2.36, 2.39, 2.43, 2.63, 2.75]}, "next_atom_beyond_those_A": 3.18, "Voronoi_volume_A3": 14.8, "from_the_nearest_Rh_site_A": 0.36, "Bader_charge_e": -0.36}, "emptiest_Rh_site_before_it_was_emptied": {"height_A": 1.15, "neighbours_A": {"Rh": [2.46, 2.63, 2.64, 2.64, 2.65, 2.66, 2.66, 2.7, 2.72, 2.78]}, "next_atom_beyond_those_A": 3.42, "Voronoi_volume_A3": 14.5}, "nearest_atom_to_that_site_now_A": 1.77, "S_to_that_A": 2.61, "host_atoms_well_off_their_sites": 6, "over_the_lowest_form_eV": {"r²SCAN": 0.0}}, {"form": "B", "S": {"height_A": 0.42, "neighbours_A": {"Rh": [2.3, 2.34, 2.36, 2.39, 2.43, 2.64, 2.75]}, "next_atom_beyond_those_A": 3.19, "Voronoi_volume_A3": 14.8, "from_the_nearest_Rh_site_A": 1.48, "Bader_charge_e": -0.36}, "emptiest_Rh_site_before_it_was_emptied": {"height_A": 1.15, "neighbours_A": {"Rh": [2.46, 2.63, 2.64, 2.64, 2.65, 2.66, 2.66, 2.7, 2.72, 2.78]}, "next_atom_beyond_those_A": 3.42, "Voronoi_volume_A3": 14.5}, "nearest_atom_to_that_site_now_A": 1.77, "S_to_that_A": 1.77, "over_the_lowest_form_eV": {"r²SCAN": 0.01}}, {"form": "C", "S": {"height_A": 0.78, "neighbours_A": {"Rh": [2.31, 2.32, 2.34, 2.41, 2.43]}, "next_atom_beyond_those_A": 3.02, "Voronoi_volume_A3": 14.7, "from_the_nearest_Rh_site_A": 1.33, "Bader_charge_e": -0.33}, "emptiest_Rh_site_before_it_was_emptied": {"height_A": 1.15, "neighbours_A": {"Rh": [2.46, 2.63, 2.64, 2.64, 2.65, 2.66, 2.66, 2.7, 2.73, 2.77]}, "next_atom_beyond_those_A": 3.43, "Voronoi_volume_A3": 14.5}, "nearest_atom_to_that_site_now_A": 1.43, "S_to_that_A": 1.43, "over_the_lowest_form_eV": {"r²SCAN": 0.06}}, {"form": "D", "S": {"height_A": 0.77, "neighbours_A": {"Rh": [2.31, 2.32, 2.34, 2.41, 2.43]}, "next_atom_beyond_those_A": 3.02, "Voronoi_volume_A3": 14.7, "from_the_nearest_Rh_site_A": 1.32, "Bader_charge_e": -0.33}, "emptiest_Rh_site_before_it_was_emptied": {"height_A": 1.15, "neighbours_A": {"Rh": [2.46, 2.63, 2.64, 2.64, 2.65, 2.66, 2.66, 2.7, 2.72, 2.78]}, "next_atom_beyond_those_A": 3.43, "Voronoi_volume_A3": 14.5}, "nearest_atom_to_that_site_now_A": 1.45, "S_to_that_A": 1.45, "over_the_lowest_form_eV": {"r²SCAN": 0.07}}, {"form": "E", "S": {"height_A": 0.97, "neighbours_A": {"Rh": [2.28, 2.31, 2.35, 2.37, 2.42]}, "next_atom_beyond_those_A": 3.0, "Voronoi_volume_A3": 15.4, "from_the_nearest_Rh_site_A": 1.1, "Bader_charge_e": -0.34}, "emptiest_Rh_site_before_it_was_emptied": {"height_A": 1.15, "neighbours_A": {"Rh": [2.46, 2.63, 2.64, 2.64, 2.65, 2.66, 2.66, 2.7, 2.72, 2.78]}, "next_atom_beyond_those_A": 3.43, "Voronoi_volume_A3": 14.5}, "nearest_atom_to_that_site_now_A": 1.57, "S_to_that_A": 1.59, "host_atoms_well_off_their_sites": 2, "over_the_lowest_form_eV": {"r²SCAN": 0.51}}, {"form": "F", "S": {"height_A": 0.97, "neighbours_A": {"Rh": [2.28, 2.31, 2.34, 2.37, 2.43]}, "next_atom_beyond_those_A": 2.99, "Voronoi_volume_A3": 15.4, "from_the_nearest_Rh_site_A": 1.1, "Bader_charge_e": -0.34}, "emptiest_Rh_site_before_it_was_emptied": {"height_A": 1.14, "neighbours_A": {"Rh": [2.47, 2.63, 2.64, 2.64, 2.65, 2.66, 2.66, 2.7, 2.73, 2.77]}, "next_atom_beyond_those_A": 3.42, "Voronoi_volume_A3": 14.5}, "nearest_atom_to_that_site_now_A": 1.58, "S_to_that_A": 1.59, "host_atoms_well_off_their_sites": 2, "over_the_lowest_form_eV": {"r²SCAN": 0.51}}, {"form": "G", "S": {"height_A": 0.83, "neighbours_A": {"Rh": [2.24, 2.25, 2.25, 2.27, 2.46]}, "next_atom_beyond_those_A": 2.94, "Voronoi_volume_A3": 13.9, "from_the_nearest_Rh_site_A": 0.79, "Bader_charge_e": -0.33}, "emptiest_Rh_site_before_it_was_emptied": {"height_A": 1.15, "neighbours_A": {"Rh": [2.46, 2.63, 2.64, 2.64, 2.65, 2.66, 2.66, 2.7, 2.73, 2.78]}, "next_atom_beyond_those_A": 3.42, "Voronoi_volume_A3": 14.5}, "nearest_atom_to_that_site_now_A": 2.33, "S_to_that_A": 3.05, "over_the_lowest_form_eV": {"r²SCAN": 0.53}}, {"form": "H", "S": {"height_A": 0.97, "neighbours_A": {"Rh": [2.29, 2.31, 2.35, 2.37, 2.43]}, "next_atom_beyond_those_A": 3.0, "Voronoi_volume_A3": 15.4, "from_the_nearest_Rh_site_A": 1.1, "Bader_charge_e": -0.34}, "emptiest_Rh_site_before_it_was_emptied": {"height_A": 1.15, "neighbours_A": {"Rh": [2.46, 2.63, 2.64, 2.64, 2.65, 2.66, 2.66, 2.7, 2.73, 2.78]}, "next_atom_beyond_those_A": 3.42, "Voronoi_volume_A3": 14.5}, "nearest_atom_to_that_site_now_A": 1.57, "S_to_that_A": 1.59, "host_atoms_well_off_their_sites": 2, "over_the_lowest_form_eV": {"r²SCAN": 0.55}}, {"form": "I", "S": {"height_A": 0.96, "neighbours_A": {"Rh": [2.32, 2.34, 2.34, 2.35, 2.35, 2.54]}, "next_atom_beyond_those_A": 3.13, "Voronoi_volume_A3": 14.0, "from_the_nearest_Rh_site_A": 0.92, "Bader_charge_e": -0.37}, "emptiest_Rh_site_before_it_was_emptied": {"height_A": 1.15, "neighbours_A": {"Rh": [2.46, 2.63, 2.64, 2.64, 2.65, 2.66, 2.66, 2.7, 2.72, 2.78]}, "next_atom_beyond_those_A": 3.43, "Voronoi_volume_A3": 14.5}, "nearest_atom_to_that_site_now_A": 1.67, "S_to_that_A": 2.94, "host_atoms_well_off_their_sites": 1, "over_the_lowest_form_eV": {"r²SCAN": 0.58}}, {"form": "J", "S": {"height_A": 0.96, "neighbours_A": {"Rh": [2.32, 2.34, 2.34, 2.35, 2.35, 2.53]}, "next_atom_beyond_those_A": 3.12, "Voronoi_volume_A3": 13.9, "from_the_nearest_Rh_site_A": 0.91, "Bader_charge_e": -0.37}, "emptiest_Rh_site_before_it_was_emptied": {"height_A": 1.15, "neighbours_A": {"Rh": [2.46, 2.63, 2.64, 2.64, 2.65, 2.66, 2.66, 2.7, 2.72, 2.78]}, "next_atom_beyond_those_A": 3.42, "Voronoi_volume_A3": 14.5}, "nearest_atom_to_that_site_now_A": 1.69, "S_to_that_A": 2.95, "host_atoms_well_off_their_sites": 1, "over_the_lowest_form_eV": {"r²SCAN": 0.6}}, {"form": "K", "S": {"height_A": 0.96, "neighbours_A": {"Rh": [2.32, 2.34, 2.34, 2.35, 2.35, 2.56]}, "next_atom_beyond_those_A": 3.13, "Voronoi_volume_A3": 14.0, "from_the_nearest_Rh_site_A": 0.92, "Bader_charge_e": -0.37}, "emptiest_Rh_site_before_it_was_emptied": {"height_A": 1.15, "neighbours_A": {"Rh": [2.47, 2.63, 2.64, 2.64, 2.65, 2.66, 2.66, 2.7, 2.72, 2.77]}, "next_atom_beyond_those_A": 3.42, "Voronoi_volume_A3": 14.5}, "nearest_atom_to_that_site_now_A": 1.68, "S_to_that_A": 2.94, "host_atoms_well_off_their_sites": 1, "over_the_lowest_form_eV": {"r²SCAN": 0.61}}], "lowest_form_over_the_lowest_state_of_S_here_eV": {"r²SCAN": 0.73, "PBEsol": 0.83, "RPBE": 0.68}, "main_hops": [{"hop": 1, "between_forms": ["one that isn't listed", "one that isn't listed"], "atoms_that_move_A": [["Rh", 2.05], ["S", 1.15]], "S_at_the_top": {"height_A": 0.4, "neighbours_A": {"Rh": [2.23, 2.29, 2.31, 2.36, 2.39, 2.48]}, "next_atom_beyond_those_A": 2.93, "Voronoi_volume_A3": 13.8, "Bader_charge_e": -0.36}, "top_over_the_lowest_form_eV": {"r²SCAN": 0.83}}, {"hop": 2, "between_forms": ["one that isn't listed", "one that isn't listed"], "atoms_that_move_A": [["Rh", 1.7], ["Rh", 1.57], ["S", 1.21]], "S_at_the_top": {"height_A": 0.86, "neighbours_A": {"Rh": [2.28, 2.3, 2.37, 2.39, 2.39, 2.64]}, "next_atom_beyond_those_A": 3.02, "Voronoi_volume_A3": 13.5, "Bader_charge_e": -0.37}, "top_over_the_lowest_form_eV": {"r²SCAN": 0.86}}, {"hop": 3, "between_forms": ["one that isn't listed", "one that isn't listed"], "atoms_that_move_A": [["Rh", 1.73], ["Rh", 1.59], ["S", 1.14]], "S_at_the_top": {"height_A": 0.47, "neighbours_A": {"Rh": [2.17, 2.2, 2.23, 2.25]}, "next_atom_beyond_those_A": 2.65, "Voronoi_volume_A3": 13.9, "Bader_charge_e": -0.28}, "top_over_the_lowest_form_eV": {"r²SCAN": 0.86}}, {"hop": 4, "between_forms": ["one that isn't listed", "one that isn't listed"], "atoms_that_move_A": [["Rh", 1.7], ["Rh", 1.61], ["S", 1.15]], "S_at_the_top": {"height_A": 0.47, "neighbours_A": {"Rh": [2.17, 2.2, 2.23, 2.25]}, "next_atom_beyond_those_A": 2.65, "Voronoi_volume_A3": 13.9, "Bader_charge_e": -0.28}, "top_over_the_lowest_form_eV": {"r²SCAN": 0.87}}, {"hop": 5, "between_forms": ["J", "E"], "atoms_that_move_A": [["Rh", 1.6], ["S", 1.0]], "S_at_the_top": {"height_A": 1.05, "neighbours_A": {"Rh": [2.24, 2.3, 2.31, 2.35, 2.51]}, "next_atom_beyond_those_A": 3.01, "Voronoi_volume_A3": 14.9, "Bader_charge_e": -0.33}, "top_over_its_two_ends_eV": {"r²SCAN": [0.31, 0.4]}, "top_over_the_lowest_form_eV": {"r²SCAN": 0.91}}, {"hop": 6, "between_forms": ["I", "F"], "atoms_that_move_A": [["Rh", 1.61], ["S", 1.01]], "S_at_the_top": {"height_A": 1.06, "neighbours_A": {"Rh": [2.24, 2.3, 2.3, 2.35, 2.53]}, "next_atom_beyond_those_A": 3.02, "Voronoi_volume_A3": 14.9, "Bader_charge_e": -0.33}, "top_over_its_two_ends_eV": {"r²SCAN": [0.33, 0.4]}, "top_over_the_lowest_form_eV": {"r²SCAN": 0.91}}, {"hop": 7, "between_forms": ["K", "H"], "atoms_that_move_A": [["Rh", 1.6], ["S", 1.0]], "S_at_the_top": {"height_A": 1.05, "neighbours_A": {"Rh": [2.24, 2.3, 2.31, 2.35, 2.51]}, "next_atom_beyond_those_A": 3.02, "Voronoi_volume_A3": 14.9, "Bader_charge_e": -0.33}, "top_over_its_two_ends_eV": {"r²SCAN": [0.33, 0.39]}, "top_over_the_lowest_form_eV": {"r²SCAN": 0.95}}, {"hop": 8, "between_forms": ["C", "G"], "atoms_that_move_A": [["Rh", 2.63], ["S", 1.02]], "S_at_the_top": {"height_A": 0.96, "neighbours_A": {"Rh": [2.27, 2.31, 2.34, 2.39, 2.47, 2.48]}, "next_atom_beyond_those_A": 3.02, "Voronoi_volume_A3": 14.0, "Bader_charge_e": -0.35}, "top_over_its_two_ends_eV": {"r²SCAN": [0.88, 0.41]}, "top_over_the_lowest_form_eV": {"r²SCAN": 0.95}}], "lowest_route_along_[310]": {"hops_in_a_repeat": 18, "repeat_A": {"[310]": 6.01, "[-130]": 0.0}, "highest_hop": 6, "migration_barrier_eV": {"r²SCAN": 0.91, "PBEsol": 0.97, "RPBE": 0.82}}, "lowest_route_along_[-130]": {"hops_in_a_repeat": 14, "repeat_A": {"[310]": 0.0, "[-130]": 6.01}, "highest_hop": 8, "migration_barrier_eV": {"r²SCAN": 0.95, "PBEsol": 0.99, "RPBE": 0.85}}}, {"defect": "S as an interstitial, or on a site beside an interstitial Rh atom", "searched": {"PET-MAD": {"starts": 260, "forms": 125, "paths": 1119}, "r²SCAN": {"forms": 37, "paths": 24, "further_tops_looked_at": 15}}, "forms": [{"form": "A", "S": {"height_A": 0.37, "neighbours_A": {"Rh": [2.18, 2.19, 2.2, 2.2, 2.25, 2.3]}, "next_atom_beyond_those_A": 2.68, "Voronoi_volume_A3": 10.5, "from_the_nearest_Rh_site_A": 1.97, "Bader_charge_e": -0.32}, "over_the_lowest_form_eV": {"r²SCAN": 0.0}}, {"form": "B", "S": {"height_A": 1.52, "neighbours_A": {"Rh": [2.18, 2.19, 2.19, 2.2, 2.25, 2.3]}, "next_atom_beyond_those_A": 2.67, "Voronoi_volume_A3": 10.5, "from_the_nearest_Rh_site_A": 0.88, "Bader_charge_e": -0.32}, "Rh_atom_farthest_off_a_site": {"height_A": 0.75, "neighbours_A": {"S": [2.18], "Rh": [2.52, 2.56, 2.59, 2.64, 2.69, 2.71, 2.8, 2.81, 2.9, 2.93]}, "next_atom_beyond_those_A": 3.63, "Voronoi_volume_A3": 13.8, "from_the_nearest_Rh_site_A": 1.39}, "S_to_that_A": 2.18, "host_atoms_well_off_their_sites": 8, "over_the_lowest_form_eV": {"r²SCAN": 0.01}}, {"form": "C", "S": {"height_A": 0.38, "neighbours_A": {"Rh": [2.18, 2.19, 2.19, 2.2, 2.25, 2.31]}, "next_atom_beyond_those_A": 2.66, "Voronoi_volume_A3": 10.5, "from_the_nearest_Rh_site_A": 1.97, "Bader_charge_e": -0.32}, "over_the_lowest_form_eV": {"r²SCAN": 0.02}}, {"form": "D", "S": {"height_A": 1.51, "neighbours_A": {"Rh": [2.18, 2.19, 2.2, 2.2, 2.25, 2.31]}, "next_atom_beyond_those_A": 2.68, "Voronoi_volume_A3": 10.5, "from_the_nearest_Rh_site_A": 0.86, "Bader_charge_e": -0.32}, "Rh_atom_farthest_off_a_site": {"height_A": 0.74, "neighbours_A": {"S": [2.18], "Rh": [2.52, 2.56, 2.59, 2.64, 2.68, 2.71, 2.8, 2.82, 2.9, 2.93]}, "next_atom_beyond_those_A": 3.63, "Voronoi_volume_A3": 13.8, "from_the_nearest_Rh_site_A": 1.41}, "S_to_that_A": 2.18, "host_atoms_well_off_their_sites": 8, "over_the_lowest_form_eV": {"r²SCAN": 0.09}}, {"form": "E", "S": {"height_A": 1.52, "neighbours_A": {"Rh": [2.18, 2.19, 2.2, 2.2, 2.25, 2.3]}, "next_atom_beyond_those_A": 2.68, "Voronoi_volume_A3": 10.5, "from_the_nearest_Rh_site_A": 0.87, "Bader_charge_e": -0.32}, "Rh_atom_farthest_off_a_site": {"height_A": 0.74, "neighbours_A": {"S": [2.18], "Rh": [2.52, 2.56, 2.59, 2.64, 2.69, 2.71, 2.8, 2.81, 2.9, 2.92]}, "next_atom_beyond_those_A": 3.63, "Voronoi_volume_A3": 13.8, "from_the_nearest_Rh_site_A": 1.4}, "S_to_that_A": 2.18, "host_atoms_well_off_their_sites": 8, "over_the_lowest_form_eV": {"r²SCAN": 0.09}}, {"form": "F", "S": {"height_A": 0.95, "neighbours_A": {"Rh": [2.19, 2.21, 2.22, 2.27, 2.29]}, "next_atom_beyond_those_A": 2.91, "Voronoi_volume_A3": 12.3, "from_the_nearest_Rh_site_A": 1.05, "Bader_charge_e": -0.29}, "Rh_atom_farthest_off_a_site": {"height_A": 0.7, "neighbours_A": {"Rh": [2.49, 2.52, 2.54, 2.54, 2.59, 2.59, 2.67, 2.72, 2.75, 2.77]}, "next_atom_beyond_those_A": 3.61, "Voronoi_volume_A3": 14.1, "from_the_nearest_Rh_site_A": 1.36}, "S_to_that_A": 3.75, "host_atoms_well_off_their_sites": 6, "over_the_lowest_form_eV": {"r²SCAN": 0.23}}, {"form": "G", "S": {"height_A": 0.95, "neighbours_A": {"Rh": [2.19, 2.21, 2.21, 2.28, 2.28]}, "next_atom_beyond_those_A": 2.88, "Voronoi_volume_A3": 12.3, "from_the_nearest_Rh_site_A": 1.03, "Bader_charge_e": -0.3}, "Rh_atom_farthest_off_a_site": {"height_A": 0.7, "neighbours_A": {"Rh": [2.48, 2.52, 2.54, 2.55, 2.59, 2.59, 2.67, 2.72, 2.74, 2.79]}, "next_atom_beyond_those_A": 3.6, "Voronoi_volume_A3": 14.0, "from_the_nearest_Rh_site_A": 1.36}, "S_to_that_A": 3.76, "host_atoms_well_off_their_sites": 6, "over_the_lowest_form_eV": {"r²SCAN": 0.24}}], "lowest_form_over_the_lowest_state_of_S_here_eV": {"r²SCAN": 0.16, "PBEsol": 0.09, "RPBE": 0.09}, "main_hops": [{"hop": 1, "between_forms": ["one that isn't listed", "B"], "atoms_that_move_A": [["S", 2.22], ["Rh", 1.28], ["Rh", 1.07]], "S_at_the_top": {"height_A": 0.98, "neighbours_A": {"Rh": [2.15, 2.19, 2.23, 2.24, 2.27, 2.28]}, "next_atom_beyond_those_A": 2.93, "Voronoi_volume_A3": 11.5, "Bader_charge_e": -0.28}, "top_over_the_lowest_form_eV": {"r²SCAN": 0.88}}, {"hop": 2, "between_forms": ["one that isn't listed", "one that isn't listed"], "atoms_that_move_A": [["S", 2.23], ["Rh", 1.27], ["Rh", 1.01]], "S_at_the_top": {"height_A": 0.98, "neighbours_A": {"Rh": [2.15, 2.19, 2.23, 2.23, 2.27, 2.29]}, "next_atom_beyond_those_A": 2.93, "Voronoi_volume_A3": 11.5, "Bader_charge_e": -0.28}, "top_over_the_lowest_form_eV": {"r²SCAN": 0.89}}, {"hop": 3, "between_forms": ["one that isn't listed", "one that isn't listed"], "atoms_that_move_A": [["S", 2.26], ["Rh", 1.25], ["Rh", 0.96]], "S_at_the_top": {"height_A": 1.01, "neighbours_A": {"Rh": [2.15, 2.18, 2.22, 2.26, 2.27, 2.27]}, "next_atom_beyond_those_A": 2.91, "Voronoi_volume_A3": 11.4, "Bader_charge_e": -0.28}, "top": "A saddle that converged only to 0.22 eV/Å.", "top_over_the_lowest_form_eV": {"r²SCAN": 0.9}}, {"hop": 4, "between_forms": ["D", "G"], "atoms_that_move_A": [["S", 2.27], ["Rh", 1.25], ["Rh", 1.01]], "S_at_the_top": {"height_A": 0.98, "neighbours_A": {"Rh": [2.15, 2.19, 2.23, 2.23, 2.27, 2.29]}, "next_atom_beyond_those_A": 2.93, "Voronoi_volume_A3": 11.5, "Bader_charge_e": -0.28}, "top_over_its_two_ends_eV": {"r²SCAN": [0.87, 0.72]}, "top_over_the_lowest_form_eV": {"r²SCAN": 0.96}}, {"hop": 5, "between_forms": ["one that isn't listed", "one that isn't listed"], "atoms_that_move_A": [["S", 2.23], ["Rh", 1.28], ["Rh", 1.07]], "S_at_the_top": {"height_A": 0.86, "neighbours_A": {"Rh": [2.15, 2.2, 2.2, 2.24, 2.26, 2.27]}, "next_atom_beyond_those_A": 2.85, "Voronoi_volume_A3": 11.2, "Bader_charge_e": -0.28}, "top": "A saddle that converged only to 0.24 eV/Å.", "top_over_the_lowest_form_eV": {"r²SCAN": 0.97}}, {"hop": 6, "between_forms": ["E", "F"], "atoms_that_move_A": [["S", 2.26], ["Rh", 1.27], ["Rh", 1.06]], "S_at_the_top": {"height_A": 0.98, "neighbours_A": {"Rh": [2.15, 2.19, 2.23, 2.24, 2.27, 2.28]}, "next_atom_beyond_those_A": 2.93, "Voronoi_volume_A3": 11.5, "Bader_charge_e": -0.28}, "top_over_its_two_ends_eV": {"r²SCAN": [0.88, 0.74]}, "top_over_the_lowest_form_eV": {"r²SCAN": 0.97}}], "lowest_route_along_[310]": {"highest_hop": 6, "migration_barrier_eV": {"r²SCAN": 0.97, "PBEsol": 1.07, "RPBE": 0.89}}, "lowest_route_along_[-130]": {"highest_hop": 4, "migration_barrier_eV": {"r²SCAN": 0.96, "PBEsol": 1.05, "RPBE": 0.87}}}], "result": {"in the perfect crystal": {"carried_in_r²SCAN_by": "S in place of Rh, with one Rh vacancy", "activation_energy_eV": {"r²SCAN": 2.17, "PBEsol": 2.5, "RPBE": 2.07}}, "along [310]": {"carried_in_r²SCAN_by": "S as an interstitial, or on a site beside an interstitial Rh atom", "activation_energy_eV": {"r²SCAN": 1.13, "PBEsol": 1.16, "RPBE": 0.98}}, "along [-130]": {"carried_in_r²SCAN_by": "S as an interstitial, or on a site beside an interstitial Rh atom", "activation_energy_eV": {"r²SCAN": 1.11, "PBEsol": 1.14, "RPBE": 0.96}}, "segregation_energy_eV_negative_if_bound": {"r²SCAN": -1.36, "PBEsol": -1.33, "RPBE": -1.21}, "easiest_top_over_the_lowest_state_in_the_perfect_crystal_eV": {"r²SCAN": -0.24, "PBEsol": -0.19, "RPBE": -0.25}, "easiest_direction_less_the_perfect_crystal_eV": {"r²SCAN": -1.06, "PBEsol": -1.36, "RPBE": -1.11}, "agreement": "The methods agree on the sign. In r²SCAN, PBEsol and RPBE the activation energy is lower along the boundary. They span 0.30 eV, or 22% of the largest.", "with_the_segregation_energy_counted": {"about": "That difference plus the segregation energy is the change in the activation energy of the flux of S, while it's dilute and in equilibrium with the perfect crystal. A strongly bound one soon fills its sites, and then gains less.", "easiest_direction_less_the_perfect_crystal_eV": {"r²SCAN": -2.41, "PBEsol": -2.7, "RPBE": -2.33}, "agreement": "The methods agree on the sign. In r²SCAN, PBEsol and RPBE that flux has a lower activation energy along the boundary. They span 0.37 eV, or 14% of the largest."}, "log10_rates": {"about": "The common logarithm of (kT/h) exp(−E/kT), per second, with that activation energy as E. The prefactor is assumed, and entropies and correlation are left out, so it may be off by a few powers of ten.", "at_100_C": {"easiest direction": {"r²SCAN": -2.1, "PBEsol": -2.5, "RPBE": -0.1, "spread": 2.4}, "perfect crystal": {"r²SCAN": -16.4, "PBEsol": -20.9, "RPBE": -15.1, "spread": 5.8}}, "at_400_C": {"easiest direction": {"r²SCAN": 4.8, "PBEsol": 4.6, "RPBE": 6.0, "spread": 1.4}, "perfect crystal": {"r²SCAN": -3.1, "PBEsol": -5.6, "RPBE": -2.4, "spread": 3.2}}}}, "structures": {"of": "S as an interstitial, or on a site beside an interstitial Rh atom, at the boundary, relaxed in r²SCAN", "cell_A": [[6.0093, 6.0093, 0.0], [-6.0093, 6.0093, 0.0], [-1.7949, 2.9904, 29.013]], "boundary_at_z_A": 14.51, "symbols": "Rh Rh Rh Rh Rh Rh Rh Rh Rh Rh Rh Rh Rh Rh Rh Rh Rh Rh Rh Rh Rh Rh Rh Rh Rh Rh Rh Rh Rh Rh Rh Rh Rh Rh Rh Rh Rh Rh Rh Rh Rh Rh Rh Rh Rh Rh Rh Rh Rh Rh Rh Rh Rh Rh Rh Rh Rh Rh Rh Rh Rh Rh Rh Rh Rh Rh Rh Rh Rh Rh Rh Rh Rh Rh Rh Rh Rh Rh Rh Rh Rh Rh Rh Rh Rh Rh Rh Rh Rh Rh Rh Rh Rh Rh Rh Rh Rh Rh Rh Rh Rh Rh Rh Rh Rh Rh Rh Rh Rh Rh Rh Rh Rh Rh Rh Rh Rh Rh Rh Rh Rh Rh Rh Rh Rh Rh Rh Rh Rh Rh Rh Rh Rh Rh Rh Rh Rh Rh Rh Rh Rh Rh Rh Rh Rh Rh Rh Rh Rh Rh S", "lowest_form_A": [[1.2, 3.61, 0.05], [4.21, 0.6, 1.85], [1.78, 5.39, 2.1], [0.62, 1.82, 2.1], [5.42, 4.19, 2.1], [2.99, 3.03, 2.1], [1.83, 5.38, 28.81], [4.2, 4.18, 28.82], [0.62, 3.02, 28.82], [2.99, 7.82, 28.82], [1.2, 9.62, 0.05], [4.21, 6.61, 1.85], [1.78, 11.4, 2.1], [0.62, 7.83, 2.1], [5.42, 10.2, 2.1], [2.99, 9.04, 2.1], [1.83, 11.4, 28.81], [4.2, 10.19, 28.82], [0.62, 9.03, 28.82], [2.99, 13.83, 28.82], [4.81, 2.4, 3.9], [3.61, 4.83, 3.91], [2.42, 1.2, 3.9], [-0.01, 6.02, 3.9], [1.21, 3.62, 3.94], [5.41, 4.22, 5.81], [0.61, 1.82, 5.81], [3.02, 3.02, 5.81], [4.21, 6.63, 5.81], [1.81, 5.43, 5.81], [4.82, 2.43, 7.7], [0.01, 6.03, 7.7], [2.42, 1.23, 7.7], [3.61, 4.83, 7.7], [1.21, 3.63, 7.7], [4.22, 6.66, 9.57], [1.82, 5.45, 9.58], [0.61, 1.83, 9.6], [5.42, 4.25, 9.6], [3.01, 3.04, 9.6], [4.84, 2.45, 11.45], [0.04, 6.04, 11.49], [2.42, 7.24, 11.52], [3.62, 4.89, 11.47], [1.2, 3.68, 11.47], [3.0, 3.1, 13.21], [-0.61, 4.24, 13.34], [0.56, 1.88, 13.3], [4.24, 6.65, 13.36], [1.81, 5.46, 13.59], [5.0, 2.4, 15.44], [1.24, 7.1, 15.68], [3.61, 5.97, 15.67], [0.02, 4.76, 15.7], [2.36, 3.69, 15.66], [-0.6, 6.55, 17.52], [0.56, 2.95, 17.54], [4.21, 4.17, 17.54], [3.01, 7.76, 17.52], [1.81, 5.36, 17.57], [2.4, 3.55, 19.42], [-0.02, 4.75, 19.42], [3.59, 5.96, 19.45], [-1.21, 2.34, 19.44], [1.19, 7.18, 19.43], [4.19, 4.16, 21.32], [3.0, 7.77, 21.32], [0.59, 2.97, 21.32], [1.79, 5.36, 21.32], [-0.6, 6.57, 21.32], [-1.21, 2.37, 23.21], [2.4, 3.57, 23.21], [0.0, 4.78, 23.21], [1.2, 7.18, 23.21], [3.6, 5.97, 23.21], [-0.6, 6.58, 25.1], [3.0, 7.78, 25.1], [4.21, 4.18, 25.1], [0.59, 2.98, 25.1], [1.8, 5.39, 25.1], [2.4, 3.59, 26.97], [3.62, 6.0, 27.01], [-0.0, 4.8, 27.01], [1.19, 7.19, 27.01], [-1.2, 8.38, 27.01], [4.81, 8.41, 3.9], [3.61, 10.84, 3.9], [2.42, 7.21, 3.91], [-0.01, 12.03, 3.91], [1.21, 9.62, 3.94], [5.4, 10.24, 5.81], [0.6, 7.82, 5.81], [3.02, 9.03, 5.8], [4.21, 12.64, 5.81], [1.81, 11.44, 5.81], [4.82, 8.44, 7.7], [0.01, 12.04, 7.7], [2.42, 7.25, 7.7], [3.6, 10.84, 7.7], [1.2, 9.64, 7.7], [4.22, 12.64, 9.6], [1.81, 11.45, 9.6], [0.62, 7.84, 9.6], [5.42, 10.26, 9.6], [3.01, 9.05, 9.6], [4.81, 8.45, 11.47], [0.01, 12.05, 11.5], [2.39, 13.23, 11.47], [3.61, 10.85, 11.5], [1.22, 9.66, 11.52], [3.04, 9.03, 13.34], [-0.6, 10.25, 13.33], [0.64, 7.88, 13.35], [4.27, 12.64, 13.29], [1.78, 11.39, 13.56], [4.77, 8.4, 15.4], [1.05, 13.12, 15.65], [3.62, 11.73, 15.63], [-0.01, 10.79, 15.69], [2.32, 9.52, 15.67], [-0.63, 12.58, 17.55], [0.58, 8.95, 17.54], [4.2, 10.13, 17.54], [3.0, 13.77, 17.56], [1.78, 11.34, 17.56], [2.41, 9.56, 19.43], [-0.02, 10.76, 19.43], [3.6, 11.97, 19.42], [-1.21, 8.36, 19.42], [1.19, 13.17, 19.42], [4.2, 10.18, 21.32], [3.0, 13.77, 21.32], [0.59, 8.98, 21.32], [1.8, 11.38, 21.32], [-0.6, 12.58, 21.32], [-1.21, 8.38, 23.21], [2.4, 9.58, 23.21], [0.0, 10.78, 23.21], [1.2, 13.19, 23.21], [3.6, 11.98, 23.21], [-0.6, 12.59, 25.1], [3.0, 13.79, 25.1], [4.21, 10.19, 25.1], [0.59, 8.98, 25.1], [1.8, 11.4, 25.1], [2.4, 9.6, 26.97], [3.62, 12.01, 27.01], [-0.0, 10.81, 27.01], [1.19, 13.2, 27.01], [-1.2, 14.39, 27.01], [3.0, 1.68, 14.88]], "top_of_the_easiest_route_A": [[1.2, 3.61, 0.05], [4.21, 0.6, 1.85], [1.78, 5.39, 2.1], [0.62, 1.82, 2.1], [5.42, 4.19, 2.1], [2.99, 3.03, 2.1], [1.83, 5.38, 28.81], [4.2, 4.18, 28.82], [0.62, 3.02, 28.82], [2.99, 7.82, 28.82], [1.2, 9.62, 0.05], [4.21, 6.61, 1.85], [1.78, 11.4, 2.1], [0.62, 7.83, 2.1], [5.42, 10.2, 2.1], [2.99, 9.04, 2.1], [1.83, 11.4, 28.81], [4.2, 10.19, 28.82], [0.62, 9.03, 28.82], [2.99, 13.83, 28.82], [4.8, 2.4, 3.91], [3.61, 4.84, 3.9], [2.42, 1.21, 3.9], [-0.02, 6.03, 3.91], [1.2, 3.62, 3.94], [5.4, 4.24, 5.81], [0.59, 1.82, 5.81], [3.01, 3.04, 5.81], [4.2, 6.64, 5.81], [1.8, 5.45, 5.81], [4.81, 2.45, 7.7], [-0.02, 6.05, 7.71], [2.4, 1.26, 7.7], [3.59, 4.85, 7.68], [1.18, 3.64, 7.7], [4.2, 6.66, 9.6], [1.81, 5.45, 9.56], [0.57, 1.86, 9.61], [5.37, 4.25, 9.6], [2.99, 3.06, 9.59], [4.7, 2.48, 11.58], [0.04, 6.06, 11.41], [2.39, 7.23, 11.4], [3.58, 4.87, 11.46], [1.21, 3.68, 11.45], [3.04, 1.89, 13.77], [-1.73, 3.92, 13.74], [0.63, 2.86, 13.76], [5.42, 6.52, 13.82], [1.74, 5.32, 13.51], [4.9, 2.28, 15.54], [1.23, 7.06, 15.66], [3.64, 5.88, 15.67], [-0.01, 4.72, 15.59], [2.42, 3.56, 15.6], [-0.57, 6.52, 17.51], [0.64, 2.94, 17.52], [4.23, 4.1, 17.52], [3.02, 7.7, 17.55], [1.82, 5.31, 17.54], [2.43, 3.53, 19.42], [0.02, 4.73, 19.43], [3.62, 5.93, 19.43], [-1.18, 2.32, 19.41], [1.21, 7.13, 19.43], [4.22, 4.14, 21.32], [3.02, 7.75, 21.32], [0.62, 2.94, 21.32], [1.82, 5.35, 21.32], [-0.59, 6.55, 21.33], [-1.2, 2.36, 23.21], [2.41, 3.56, 23.21], [0.02, 4.76, 23.21], [1.22, 7.17, 23.21], [3.62, 5.95, 23.21], [-0.59, 6.57, 25.1], [3.02, 7.77, 25.1], [4.22, 4.17, 25.1], [0.6, 2.97, 25.1], [1.81, 5.38, 25.1], [2.41, 3.58, 26.97], [3.63, 5.99, 27.01], [0.0, 4.8, 27.01], [1.2, 7.19, 27.01], [-1.19, 8.38, 27.01], [4.8, 8.41, 3.91], [3.61, 10.84, 3.91], [2.41, 7.22, 3.9], [-0.02, 12.04, 3.9], [1.2, 9.63, 3.94], [5.4, 10.24, 5.81], [0.59, 7.83, 5.81], [3.0, 9.04, 5.81], [4.2, 12.65, 5.81], [1.8, 11.45, 5.81], [4.8, 8.45, 7.71], [-0.0, 12.05, 7.7], [2.4, 7.27, 7.71], [3.6, 10.86, 7.72], [1.2, 9.65, 7.72], [4.2, 12.69, 9.6], [1.8, 11.47, 9.59], [0.58, 7.88, 9.61], [5.41, 10.26, 9.62], [3.03, 9.07, 9.63], [4.83, 8.42, 11.64], [-0.02, 12.06, 11.43], [2.36, 13.29, 11.42], [3.65, 10.95, 11.47], [1.21, 9.74, 11.44], [3.11, 7.53, 13.78], [-1.74, 10.15, 13.76], [0.55, 8.03, 13.28], [4.94, 12.29, 13.62], [1.78, 11.68, 13.45], [4.84, 8.28, 15.7], [1.23, 13.14, 15.64], [3.58, 11.93, 15.7], [0.04, 10.72, 15.61], [2.4, 9.51, 15.74], [-0.57, 12.52, 17.55], [0.6, 8.92, 17.53], [4.24, 10.14, 17.54], [3.02, 13.75, 17.51], [1.8, 11.33, 17.56], [2.42, 9.54, 19.43], [0.01, 10.73, 19.44], [3.62, 11.96, 19.43], [-1.18, 8.34, 19.43], [1.22, 13.15, 19.42], [4.22, 10.15, 21.31], [3.02, 13.76, 21.32], [0.62, 8.95, 21.32], [1.82, 11.36, 21.31], [-0.58, 12.56, 21.32], [-1.2, 8.36, 23.21], [2.42, 9.56, 23.2], [0.02, 10.77, 23.21], [1.21, 13.18, 23.21], [3.62, 11.96, 23.21], [-0.59, 12.58, 25.1], [3.02, 13.78, 25.1], [4.22, 10.18, 25.1], [0.6, 8.98, 25.1], [1.81, 11.39, 25.1], [2.41, 9.59, 26.97], [3.63, 12.0, 27.01], [0.0, 10.81, 27.01], [1.2, 13.2, 27.01], [-1.19, 14.39, 27.01], [-3.92, 3.55, 13.53]]}, "run_times": ["search for forms and paths on the learned potential PET-MAD, 27 runs (107 to 151 atoms): 2 to 1,666 s each on 8 vCPUs (AMD EPYC, Intel Xeon).", "search for forms and paths on the learned potential PET-MAD, 2 runs (149 to 151 atoms): 6,324 to 8,528 s each on 16 vCPUs (AMD EPYC, Intel Xeon).", "r²SCAN relaxations of forms, paths and saddles in the DFT code, 145 runs (149 to 151 atoms): 129 to 3,591 s each on 16 vCPUs (AMD EPYC, Intel Xeon).", "r²SCAN single point, with a search for lower electronic states, in the DFT code, 29 runs (108 to 151 atoms): 283 to 3,975 s each on 16 vCPUs (AMD EPYC, Intel Xeon, Intel Xeon 6975P-C, Intel Xeon Platinum 8375C).", "PBEsol stresses of the perfect crystal, for its lattice, in the DFT code (1 atoms): 6 s on 16 vCPUs (AMD EPYC).", "PBEsol single point, with a search for lower electronic states, in the DFT code, 7 runs (150 to 151 atoms): 29 to 44 s each on one H100.", "RPBE stresses of the perfect crystal, for its lattice, in the DFT code (1 atoms): 5 s on 16 vCPUs (AMD EPYC).", "RPBE single point, with a search for lower electronic states, in the DFT code, 7 runs (150 to 151 atoms): 28 to 36 s each on one H100.", "r²SCAN single point, with a search for lower electronic states, in the DFT code, 12 runs (107 to 149 atoms): 33 to 86 s each on one H100.", "PBEsol single point, with a search for lower electronic states, in the DFT code, 6 runs (149 atoms): 469 to 1,931 s each on 16 vCPUs (AMD EPYC, Intel Xeon).", "RPBE single point, with a search for lower electronic states, in the DFT code, 6 runs (149 atoms): 571 to 961 s each on 16 vCPUs (AMD EPYC, Intel Xeon).", "r²SCAN single point, with a search for lower electronic states, in the DFT code, 2 runs (108 to 150 atoms): 39 to 83 s each on one H200.", "PBEsol single point, with a search for lower electronic states, in the DFT code (150 atoms): 30 s on one H200.", "RPBE single point, with a search for lower electronic states, in the DFT code (150 atoms): 29 s on one H200.", "r²SCAN relaxations of forms, paths and saddles in the DFT code, 16 runs (107 to 109 atoms): 236 to 4,610 s each on 8 vCPUs (AMD EPYC, Intel Xeon).", "PBEsol single point, with a search for lower electronic states, in the DFT code, 6 runs (107 to 109 atoms): 139 to 1,728 s each on 8 vCPUs (AMD EPYC, Intel Xeon).", "RPBE single point, with a search for lower electronic states, in the DFT code, 6 runs (107 to 109 atoms): 259 to 1,487 s each on 8 vCPUs (AMD EPYC, Intel Xeon)."]}